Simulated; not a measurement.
{"material": "amorphous Ge₃₈As₅Se₄₉S₈", "family": "chalcogenide glasses", "design": {"Ge": 38, "As": 5, "Sb": 0, "Si": 0, "Ga": 0, "chalcogens": {"Se": 86, "S": 14}}, "nominal_atomic_percent": {"Ge": 38, "As": 5, "Se": 49.02, "S": 7.98}, "method": "One small cell of this glass, which a learned potential quenched from the melt. r²SCAN-D3 in the DFT code relaxed the atoms without spin, in a cell whose volume the potential had set, and HSE06 was run on the result. A gap lies between a cell's highest filled and lowest empty levels at Γ. The gap without tail states leaves about four orbitals per hundred atoms out of each band. The formation energy is from the elements' crystals, with no correction. The quench is many orders of magnitude faster than any real melt's, and the glass has no hydrogen or pores, so a deposited film may be denser or lighter. This composition may crystallise or unmix when it is really melted. In tests r²SCAN-D3 lowered the potential's resting cells by 20 to 75 meV/atom, so the potential's structures are approximate.", "check_against_measurements": "None of these values has been checked against measurements.", "atoms_in_the_cell": {"As": 4, "Ge": 30, "S": 6, "Se": 38}, "shows_crystalline_order": false, "formation_energy_ev_per_atom": -0.169, "r2scan_gap_ev": 0.962, "r2scan_gap_without_tail_states_ev": 1.568, "hse06_gap_ev": 1.363, "hse06_gap_without_tail_states_ev": 2.037, "relaxation": {"converged": true, "steps": 23, "energy_change_ev": -3.177, "largest_force_left_ev_per_angstrom": 0.019}, "structure_from_the_learned_potential": {"cubic_cell_side_angstrom": 13.03, "positions_angstrom": {"As": [[12.038, 12.34, 5.191], [3.069, 1.502, 11.804], [5.034, 9.332, 3.144], [3.409, 3.95, 11.255]], "Ge": [[5.598, 7.715, 6.393], [0.928, 6.634, 10.358], [11.465, 2.677, 4.85], [8.057, 11.308, 10.966], [1.391, 7.188, 0.269], [6.161, 7.139, 3.09], [0.762, 1.818, 12.667], [9.456, 5.344, 3.414], [3.001, 1.191, 2.464], [0.084, 4.272, 12.659], [12.467, 10.131, 6.169], [6.547, 4.551, 10.22], [8.814, 12.606, 3.554], [8.63, 0.07, 7.118], [5.327, 12.862, 9.2], [1.841, 7.585, 6.753], [3.172, 0.174, 5.416], [3.295, 11.234, 7.301], [8.293, 9.422, 7.986], [6.786, 7.399, 12.594], [8.734, 1.846, 10.308], [6.725, 10.62, 1.865], [8.484, 4.279, 0.096], [12.672, 12.522, 2.785], [0.204, 11.33, 11.117], [0.509, 10.665, 1.295], [12.126, 9.903, 8.78], [12.147, 6.42, 4.652], [9.727, 11.56, 0.359], [0.831, 0.476, 6.297]], "S": [[6.982, 0.521, 11.035], [8.357, 7.304, 3.503], [6.486, 3.717, 12.294], [7.673, 7.41, 7.216], [1.86, 5.098, 0.892], [4.27, 1.584, 0.697]], "Se": [[0.668, 1.712, 2.115], [12.207, 0.524, 11.505], [6.217, 6.912, 10.332], [2.091, 11.422, 12.724], [3.845, 7.474, 8.037], [9.033, 10.106, 2.266], [9.957, 9.042, 9.642], [11.674, 10.077, 12.862], [1.383, 12.377, 8.357], [6.363, 0.7, 7.172], [1.836, 9.707, 5.603], [1.173, 4.221, 10.207], [5.185, 5.928, 4.863], [1.348, 8.576, 2.171], [2.687, 7.803, 11.406], [12.856, 2.523, 6.904], [11.154, 8.585, 4.907], [10.558, 0.406, 1.858], [6.73, 12.95, 2.271], [2.937, 12.0, 3.286], [9.013, 6.61, 12.869], [11.564, 5.812, 2.404], [10.025, 0.252, 9.045], [5.265, 6.313, 1.071], [10.415, 4.941, 5.677], [8.336, 3.744, 8.908], [8.258, 3.601, 2.408], [5.703, 9.905, 5.355], [12.293, 6.817, 12.093], [9.075, 1.689, 5.387], [9.123, 10.888, 6.29], [12.965, 7.449, 8.328], [6.425, 10.435, 9.154], [4.607, 3.561, 9.229], [1.378, 5.896, 5.133], [6.345, 9.909, 12.602], [3.814, 2.299, 4.38], [10.064, 2.823, 12.075]]}}, "structure_relaxed_by_dft": {"cubic_cell_side_angstrom": 13.03, "positions_angstrom": {"As": [[11.893, 12.382, 5.31], [3.192, 1.655, 12.36], [5.085, 9.532, 2.898], [3.388, 3.999, 11.37]], "Ge": [[5.536, 7.733, 6.03], [1.172, 6.772, 10.377], [11.169, 2.662, 4.777], [7.769, 9.872, 11.637], [1.448, 7.385, 0.263], [6.199, 7.368, 2.718], [0.824, 2.048, 12.972], [9.377, 5.487, 3.14], [3.137, 1.379, 2.922], [12.872, 4.426, 12.741], [12.336, 10.137, 6.275], [6.453, 4.177, 10.129], [9.008, 12.48, 3.635], [8.53, 12.97, 7.129], [5.597, 12.414, 9.649], [1.908, 7.681, 6.617], [3.014, 0.173, 5.697], [3.096, 11.474, 7.663], [8.184, 9.266, 7.943], [7.207, 7.345, 12.149], [8.712, 1.532, 10.239], [6.721, 10.954, 1.717], [8.47, 3.965, 12.973], [12.688, 12.525, 2.989], [0.628, 11.347, 11.327], [0.592, 10.778, 1.444], [11.99, 9.807, 8.863], [12.049, 6.546, 4.495], [9.881, 11.995, 0.055], [0.658, 0.701, 6.34]], "S": [[7.138, 0.278, 11.139], [8.387, 7.463, 3.193], [6.441, 3.452, 12.241], [7.57, 7.383, 6.847], [1.693, 5.277, 0.924], [4.221, 2.3, 1.249]], "Se": [[0.743, 1.689, 2.524], [12.699, 0.626, 11.524], [6.284, 6.512, 10.069], [2.353, 11.542, 0.136], [3.899, 7.211, 7.748], [8.936, 10.145, 1.515], [10.004, 8.349, 9.125], [11.813, 10.358, 12.954], [1.145, 12.708, 8.451], [6.259, 0.311, 7.484], [1.738, 9.895, 5.758], [1.158, 4.313, 10.362], [5.107, 6.086, 4.403], [1.282, 8.628, 2.272], [3.02, 7.757, 11.462], [12.596, 2.767, 6.757], [11.256, 8.764, 4.598], [10.705, 0.466, 1.98], [6.917, 0.132, 2.481], [3.136, 12.13, 3.521], [9.268, 6.101, 12.481], [11.563, 5.872, 2.261], [10.122, 0.147, 8.888], [5.545, 6.449, 0.677], [10.245, 5.072, 5.429], [8.279, 3.424, 8.86], [8.241, 3.595, 2.329], [5.369, 9.97, 5.27], [12.517, 7.433, 11.88], [8.835, 1.507, 5.308], [8.923, 10.764, 6.233], [0.131, 7.466, 8.295], [6.379, 9.915, 9.377], [4.434, 3.192, 9.345], [1.269, 6.008, 5.034], [5.639, 10.627, 12.651], [3.949, 2.278, 4.94], [9.992, 2.356, 12.108]]}}, "run_times": ["a learned potential's quench at 0.5 K/ps in LAMMPS, 4 melts to a run, 4 runs (400 atoms): 6,695 to 7,127 s each on 4 vCPUs (AMD EPYC).", "a learned potential's quench of 6 small cells in LAMMPS (79 atoms): 259 s on 4 vCPUs (Intel Xeon).", "r²SCAN-D3 relaxation, 6 runs (78 to 82 atoms): 139 to 260 s each on 16 vCPUs (AMD EPYC, Intel Xeon).", "r²SCAN-D3 single point, 6 runs (78 to 82 atoms): 9 to 19 s each on 16 vCPUs (AMD EPYC, Intel Xeon).", "HSE06 single point, 6 runs (78 to 82 atoms): 25 to 54 s each on 16 vCPUs (AMD EPYC, Intel Xeon)."]}